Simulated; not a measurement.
{"formula": "Mn4SiSb2", "space_group": "I4/mcm", "property": "magnetic ground state among collinear orders", "method": {"name": "r²SCAN", "program": "dft", "known_error": "On metals of V to Ni other than oxides and halides in our tests, it told rightly whether a magnet has a net moment or is an antiferromagnet in 82 of 96, made strong magnets' net moments 14% too large on average, and gave moments to 13 of 22 that have no magnetic order. Its competing phases and elements may have used any of our builds. Put on one zero, their energies agreed within 0.13 meV per atom in nine of ten, but about one magnetic run in fifty ended in another state."}, "notes": ["The moments are spins alone, and a site's is that within a sphere whose radius is about 0.4 of its atom's shortest bond.", "The values with spin–orbit coupling rest on a further run, with no atom moved and the spins started along c. All the others leave it out.", "Plain r²SCAN's moments in the antiferromagnetic metals that we tested were about right where the measured ones are large, but 1 to 2 μB too high where those are about 2 μB or less. Plain r²SCAN also gives moments, small or large, to many metals that have no magnetic order.", "r²SCAN's large moments on Mn made several metals' volumes over 5% too large in our tests."], "caution": "Some of these results are doubtful; see the notes after them.", "structure": {"cell": {"a": 10.088, "c": 4.839}, "sites": [["Mn", "16k", 0.0829, 0.2052, 0], ["Si", "4a", 0, 0, 0.25], ["Sb", "8h", 0.1491, 0.6491, 0]], "relaxed_in": "r²SCAN", "starting_structure": "a guess, made by putting other elements into another crystal's structure, and relaxing or resizing it with learned potentials"}, "values": {"magnetic_order": "antiferromagnetic", "kind_of_order_is_decided_in_this_method": true, "net_moment_μB_per_formula_unit": 0.0, "site_moments_μB": {"Mn": [3.56, -3.56]}, "with_spin_orbit": {"sizes_of_spin_moments_μB": {"Mn": 3.56}}, "without_it_on_the_same_k_points": {"sizes_of_spin_moments_μB": {"Mn": 3.56}}, "list_of_orders": [{"order": "the ground state's order (spins opposed in all of the Mn–Mn pairs at 2.87 Å and all at 2.90 Å)", "energy_meV_per_magnetic_atom": -10.6}, {"order": "parallel spins", "energy_meV_per_magnetic_atom": 0}, {"order": "spins opposed in all of the Mn–Mn pairs at 2.87 Å and half at 2.90 Å", "energy_meV_per_magnetic_atom": 29}, {"order": "spins opposed in half of the Mn–Mn pairs at 2.87 Å and all at 2.90 Å", "energy_meV_per_magnetic_atom": 30}]}, "ground_state": {"method": "r²SCAN", "program": "dft", "energy_above_hull_meV_per_atom": 105}, "notes_on_the_results": {"notes": ["By their coarse meshes of k-points, the list's energies can be several meV off.", "Spins are opposed in all of the Mn–Mn pairs at 2.94 Å and in all at 2.98 Å. The spins form alternating (001) layers, 2.4 Å apart.", "This is the lowest state found from 32 collinear starts. The list's distances and energies, per Mn, are from rougher runs with fewer k-points, on the structure relaxed from parallel spins. With the two compared states relaxed and with the full k-points, this state lies 41 meV per Mn below parallel spins. The list leaves out further states, from +37 up.", "This order ends lower than in the list, after a relaxation that strains the crystal by up to 2.4% and shifts atoms by up to 0.07 Å."]}}